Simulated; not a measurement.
{"material": "P6₃mc GaN(11-20) on Pnma LaInO₃(110)", "family": "junctions of semiconductors and insulators", "design": {"substrate": "LaInO3", "film": "GaN", "fit": 1}, "method": "One abrupt interface between two stoichiometric slabs in vacuum, at 0 K, with the film strained to the substrate. Indices are on the axes of each space group's standard setting. Each crystal was relaxed beforehand in r²SCAN+rVV10 in VASP. The learned potential PET-MAD ranked its faces and endings, and with D3 chose the arrangement, and but for magnetic metals and some other magnets set the film's thinning and inner displacements and each slab's far face, which DFT holds as they are. r²SCAN+rVV10 in our DFT code (PAW, 480 eV, dipole correction) relaxed up to 6 Å on each side of the interface, and the same atoms of each slab alone, for up to three pairs of endings. The values are those of the pair with the highest work of separation less the cost of its two cuts, which is the potential's less what the bare slabs gain in DFT. Band edges are those of the unstrained bulk crystals in HSE06, plus any spin–orbit shift from r²SCAN in VASP, lined up by the atoms' potentials in each slab's middle, and followed to the interface along any field there.", "check_against_measurements": {"summary": "The valence offsets were compared with published measurements on 103 pairs, whatever face was measured, and the conduction offsets on 40, many of them derived from measured gaps. They were 0.91 and 0.93 eV off (root mean square). Half of the valence offsets were within 0.38 eV, but 19 missed by over 1 eV, and the worst by 3.9 eV. Sorted afterwards, those with a face that is said to be made neutral by a partly filled plane, or with a warning of a field, did no better than predicting no change, and those with a gap of over 6 eV were about 1.2 eV off. The work and the dipole are unchecked. About a fifth of the library was added after this comparison: most of its magnets, ordered alloys and semimetals, every crystal of over 24 atoms, and those with Pr, Nd or a noble gas.", "properties": {"valence offset": {"bar": "missed, with a mean error in a change of 0.92 eV, against a bar of 0.35 and 1.76 for predicting no change", "least_change_taken_as_resolved": "0.95 eV"}, "conduction offset": {"bar": "missed, with a mean error in a change of 0.70 eV, against a bar of 0.35 and 1.42 for predicting no change", "least_change_taken_as_resolved": "0.95 eV"}}}, "warnings": ["Nothing tests how far the two crystals would react in time, or whether this interface could be grown. Other faces, endings or oxygen contents can give very different values."], "caution": "Some of these results are doubtful; see the notes after them.", "substrate": {"formula": "LaInO3", "space_group": "Pnma", "lattice_lengths_A": [5.941, 8.227, 5.723], "face": "(110)", "cells_in_the_ending": 1, "outer_planes_before_relaxing": "O₂, LaO at 0.6 Å, In₂ at 1.4 Å, LaO at 2.2 Å (the cut goes through a plane of LaO₃, and leaves it partly filled, with O₂)", "on_the_relaxed_bare_face": "each element's outermost atom lies at a depth of 0.0 Å for O, 0.4 Å for La and 1.3 Å for In", "hse06_gap_eV": 4.35, "r2scan_rvv10_gap_without_spin_orbit_coupling_eV": 3.51, "spin_orbit_coupling_included": true, "bare_ionisation_energy_eV": 6.92, "bare_electron_affinity_eV": 2.57}, "film": {"formula": "GaN", "space_group": "P6_3mc", "lattice_lengths_A": [3.182, 3.182, 5.183], "face": "(11-20)", "cells_in_the_ending": 1, "outer_planes_before_relaxing": "Ga₂N₂, Ga₂N₂ at 1.6 Å", "on_the_relaxed_bare_face": "each element's outermost atom lies at a depth of 0.0 Å for N and 0.2 Å for Ga", "note": "The lattice lengths are the unstrained crystal's, and the bare levels the strained film's.", "hse06_gap_eV": 3.2, "r2scan_rvv10_gap_without_spin_orbit_coupling_eV": 2.32, "spin_orbit_coupling_included": true, "bare_ionisation_energy_eV": 6.64, "bare_electron_affinity_eV": 3.44}, "fit": "2 cells of GaN(11-20) on 1 of LaInO₃(110), with [1-100] along [001], in 58.1 Å² and 176 atoms; the film is strained by +3.8% and −2.1% in the plane and −0.6% along its normal", "values": {"valence_offset_eV": 1.4, "conduction_offset_eV": 0.25, "work_of_separation_J_per_m2": 1.99, "shortest_distance_across_A": 1.86, "interface_dipole_eV": 1.13, "alignment": "staggered (type II), with the lower conduction edge in LaInO₃ and the higher valence edge in GaN"}, "standard_errors": {"work_of_separation_J_per_m2": 0.02, "valence_offset_eV": 0.31, "conduction_offset_eV": 0.31, "interface_dipole_eV": 0.19, "shortest_distance_across_A": 0.01}, "definitions": {"valence_offset_eV": "The film's valence edge less the substrate's.", "conduction_offset_eV": "The film's conduction edge less the substrate's.", "work_of_separation_J_per_m2": "The energy to part the interface into two relaxed slabs, with the film still strained.", "shortest_distance_across_A": "The shortest distance between an atom of the substrate and one of the film.", "interface_dipole_eV": "How far joining raises the film's levels against the substrate's, from where a common vacuum level puts them.", "standard_errors": "Rough allowances for tied endings, a field in a slab, charge in r²SCAN's bands or a semimetal's gap on the k-mesh. They aren't statistical, and leave out the method's own error."}, "search": ["the learned potential PET-MAD, with D3's dispersion, relaxed 32 placings of 2 pairs of endings, and has a work of separation of 1.96 J/m² for this one", "LaInO₃ ends, before relaxing and in one cell of its face, in O₂, LaO at 0.6 Å, In₂ at 1.4 Å, LaO at 2.2 Å (the cut goes through a plane of LaO₃, and leaves it partly filled, with O₂)", "GaN ends, before relaxing and in one cell of its face, in Ga₂N₂, Ga₂N₂ at 1.6 Å"], "other_endings": ["in the same DFT with LaInO₃ ending in La, O₂ at 0.4 Å, O at 0.8 Å, In₂ at 1.5 Å (the cut goes through a plane of LaO₄, and leaves it partly filled, with O₂), which ranks 0.01 J/m² behind: valence offset +0.78 eV, conduction offset −0.37 eV, dipole +1.51 eV and work of separation 1.96 J/m², with a bare ionisation energy of 5.92 eV for LaInO₃ and Ga–O nearest across (its joined cell's furthest atom, of O, moved 1.38 Å; less sure, for a rearranged joined cell)", "another pair of endings ties with the first, in this ranking or in the potential's alone, so its values could have come first"], "bonding": "shortest distance across 1.86 Å (Ga–O, the film's atom first); contacts within 1.17 times their covalent radii and 0.7 Å of both atoms' shortest: Ga–O 6.9 per nm² at 1.86–1.96 Å, N–In 3.4 per nm² at 2.20–2.31 Å, N–La 1.7 per nm² at 2.41 Å", "structure": {"cell_A": [[5.723, 0.0, 0.0], [0.0, 10.147, 0.0], [0.0, 0.0, 51.2]], "symbols": "O O La O In In O La O O O O La O In In O La O O O O La O In In O La O O O O La O In In O La O O O O La O In In O La O O O O La O In In O La O O O O La O In In O La O O O O La O In In O La O O Ga Ga N N Ga Ga N N Ga Ga N N Ga Ga N N Ga Ga N N Ga Ga N N Ga Ga N N Ga Ga N N Ga Ga N N Ga Ga N N Ga Ga N N Ga Ga N N Ga Ga N N Ga Ga N N Ga Ga N N Ga Ga N N Ga Ga N N Ga Ga N N Ga Ga N N Ga Ga N N Ga Ga N N Ga Ga N N Ga Ga N N Ga Ga N N", "substrate_atoms": 80, "positions_from_the_learned_potential_A": [[0.67, 5.76, 6.73], [3.66, 7.59, 7.23], [2.81, 5.47, 7.15], [4.09, 3.31, 7.34], [2.74, 2.13, 8.22], [5.56, 7.08, 8.01], [1.36, 0.71, 8.53], [2.85, 8.9, 8.99], [1.98, 3.94, 9.03], [4.51, 5.69, 9.3], [1.66, 6.86, 9.31], [5.19, 8.66, 9.41], [5.44, 3.56, 9.35], [4.03, 1.36, 9.72], [0.09, 0.33, 10.35], [2.76, 5.37, 10.47], [1.78, 9.39, 11.11], [0.08, 7.26, 11.36], [0.68, 2.16, 11.32], [3.95, 3.88, 11.56], [1.1, 5.12, 11.76], [3.49, 6.89, 11.83], [2.97, 1.73, 11.9], [4.63, 9.8, 12.12], [2.86, 8.69, 12.82], [0.0, 3.62, 12.82], [1.12, 7.6, 13.48], [2.77, 5.47, 13.76], [2.21, 0.37, 13.8], [4.6, 2.17, 13.98], [1.74, 3.33, 14.06], [5.07, 5.13, 14.24], [5.63, 0.03, 14.28], [3.98, 8.05, 14.56], [0.0, 6.96, 15.22], [2.86, 1.88, 15.22], [1.74, 5.86, 15.89], [0.09, 3.74, 16.17], [0.65, 8.78, 16.21], [3.98, 0.43, 16.39], [1.12, 1.59, 16.47], [3.52, 3.39, 16.65], [2.95, 8.44, 16.69], [4.6, 6.31, 16.97], [2.86, 5.22, 17.63], [0.0, 0.14, 17.63], [1.12, 4.12, 18.3], [2.77, 2.0, 18.58], [2.21, 7.04, 18.62], [4.6, 8.84, 18.79], [1.74, 10.0, 18.88], [5.07, 1.65, 19.06], [5.63, 6.7, 19.09], [3.98, 4.57, 19.38], [0.0, 3.48, 20.04], [2.86, 8.55, 20.04], [1.85, 2.53, 20.67], [0.09, 0.28, 21.07], [0.64, 5.32, 20.96], [3.97, 7.09, 21.17], [1.12, 8.28, 21.3], [3.5, 10.05, 21.49], [2.89, 4.99, 21.51], [4.85, 2.54, 21.87], [2.94, 1.77, 22.32], [5.66, 6.81, 22.38], [1.3, 0.77, 23.15], [2.57, 8.69, 23.43], [2.49, 3.52, 23.41], [4.81, 5.16, 23.54], [1.75, 6.51, 23.48], [4.96, 8.59, 23.66], [0.27, 2.92, 24.08], [4.42, 1.59, 25.33], [5.03, 9.79, 25.43], [3.18, 4.91, 24.89], [1.22, 9.01, 25.6], [0.33, 6.67, 25.46], [1.15, 4.48, 25.62], [3.72, 6.86, 25.48], [0.57, 2.29, 44.24], [4.8, 4.83, 44.24], [0.77, 4.1, 44.47], [4.6, 6.63, 44.47], [3.61, 2.18, 42.95], [1.76, 4.72, 42.95], [3.62, 4.12, 42.91], [1.75, 6.65, 42.91], [0.76, 2.18, 41.3], [4.61, 4.72, 41.29], [0.77, 4.13, 41.33], [4.61, 6.66, 41.33], [3.63, 2.17, 39.74], [1.74, 4.71, 39.74], [3.62, 4.12, 39.74], [1.75, 6.66, 39.74], [0.77, 2.17, 38.16], [4.6, 4.71, 38.16], [0.76, 4.12, 38.16], [4.62, 6.66, 38.16], [3.63, 2.17, 36.58], [1.74, 4.71, 36.58], [3.62, 4.12, 36.58], [1.75, 6.66, 36.58], [0.77, 2.17, 35.0], [4.6, 4.71, 35.0], [0.76, 4.12, 35.0], [4.62, 6.66, 35.0], [3.63, 2.17, 33.42], [1.74, 4.71, 33.41], [3.62, 4.12, 33.41], [1.75, 6.66, 33.42], [0.77, 2.17, 31.83], [4.6, 4.7, 31.82], [0.74, 4.11, 31.86], [4.61, 6.65, 31.84], [3.64, 2.18, 30.21], [1.73, 4.71, 30.31], [3.61, 4.13, 30.21], [1.74, 6.65, 30.35], [0.79, 2.13, 28.61], [4.61, 4.7, 28.61], [0.72, 4.06, 28.77], [4.61, 6.65, 28.67], [3.58, 2.18, 27.0], [1.83, 4.67, 27.38], [3.66, 4.12, 26.98], [1.72, 6.58, 27.4], [0.57, 7.37, 44.24], [4.8, 9.9, 44.24], [0.77, 9.17, 44.47], [4.6, 1.56, 44.47], [3.61, 7.25, 42.95], [1.76, 9.79, 42.95], [3.62, 9.19, 42.91], [1.75, 1.58, 42.91], [0.76, 7.26, 41.3], [4.61, 9.79, 41.29], [0.77, 9.2, 41.33], [4.61, 1.59, 41.33], [3.63, 7.25, 39.74], [1.74, 9.78, 39.74], [3.62, 9.19, 39.74], [1.75, 1.58, 39.74], [0.77, 7.25, 38.16], [4.6, 9.78, 38.16], [0.76, 9.19, 38.16], [4.62, 1.58, 38.16], [3.63, 7.25, 36.58], [1.74, 9.78, 36.58], [3.62, 9.19, 36.58], [1.75, 1.58, 36.58], [0.77, 7.25, 35.0], [4.6, 9.78, 35.0], [0.76, 9.19, 35.0], [4.62, 1.58, 35.0], [3.63, 7.25, 33.42], [1.74, 9.78, 33.41], [3.62, 9.19, 33.41], [1.75, 1.58, 33.42], [0.75, 7.26, 31.88], [4.61, 9.8, 31.84], [0.76, 9.2, 31.84], [4.61, 1.59, 31.81], [3.62, 7.24, 30.28], [1.77, 9.8, 30.28], [3.64, 9.19, 30.25], [1.76, 1.59, 30.25], [0.73, 7.28, 28.82], [4.66, 9.82, 28.7], [0.81, 9.22, 28.68], [4.62, 1.6, 28.6], [3.43, 7.31, 27.26], [1.9, 9.86, 27.15], [3.75, 9.21, 27.1], [1.76, 1.59, 27.03]], "relaxed_positions_A": [[0.67, 5.76, 6.73], [3.66, 7.59, 7.23], [2.81, 5.47, 7.15], [4.09, 3.31, 7.34], [2.74, 2.13, 8.22], [5.56, 7.08, 8.01], [1.36, 0.71, 8.53], [2.85, 8.9, 8.99], [1.98, 3.94, 9.03], [4.51, 5.69, 9.3], [1.66, 6.86, 9.31], [5.19, 8.66, 9.41], [5.44, 3.56, 9.35], [4.03, 1.36, 9.72], [0.09, 0.33, 10.35], [2.76, 5.37, 10.47], [1.78, 9.39, 11.11], [0.08, 7.26, 11.36], [0.68, 2.16, 11.32], [3.95, 3.88, 11.56], [1.1, 5.12, 11.76], [3.49, 6.89, 11.83], [2.97, 1.73, 11.9], [4.63, 9.8, 12.12], [2.86, 8.69, 12.82], [0.0, 3.62, 12.82], [1.12, 7.6, 13.48], [2.77, 5.47, 13.76], [2.21, 0.37, 13.8], [4.6, 2.17, 13.98], [1.74, 3.33, 14.06], [5.07, 5.13, 14.24], [5.63, 0.03, 14.28], [3.98, 8.05, 14.56], [0.0, 6.96, 15.22], [2.86, 1.88, 15.22], [1.74, 5.86, 15.89], [0.09, 3.74, 16.17], [0.65, 8.78, 16.21], [3.98, 0.43, 16.39], [1.12, 1.59, 16.47], [3.52, 3.39, 16.65], [2.95, 8.44, 16.69], [4.6, 6.31, 16.97], [2.86, 5.22, 17.63], [0.0, 0.14, 17.63], [1.12, 4.12, 18.3], [2.77, 2.0, 18.58], [2.21, 7.04, 18.62], [4.6, 8.84, 18.79], [1.74, 10.0, 18.88], [5.07, 1.65, 19.06], [5.63, 6.7, 19.09], [3.98, 4.57, 19.38], [0.0, 3.48, 20.04], [2.86, 8.55, 20.04], [1.83, 2.51, 20.68], [0.09, 0.27, 21.07], [0.63, 5.31, 20.98], [3.96, 7.09, 21.18], [1.12, 8.27, 21.3], [3.5, 10.04, 21.51], [2.9, 4.99, 21.5], [4.83, 2.56, 21.86], [2.93, 1.77, 22.32], [5.66, 6.82, 22.38], [1.28, 0.77, 23.16], [2.59, 8.67, 23.44], [2.48, 3.53, 23.4], [4.8, 5.18, 23.54], [1.75, 6.49, 23.5], [4.97, 8.59, 23.69], [0.24, 2.95, 24.05], [4.41, 1.62, 25.33], [5.07, 9.83, 25.43], [3.16, 4.92, 24.88], [1.24, 9.01, 25.62], [0.31, 6.69, 25.47], [1.13, 4.48, 25.63], [3.71, 6.86, 25.49], [0.57, 2.3, 44.25], [4.8, 4.83, 44.25], [0.77, 4.1, 44.48], [4.61, 6.64, 44.48], [3.61, 2.18, 42.96], [1.76, 4.72, 42.96], [3.62, 4.12, 42.92], [1.76, 6.66, 42.92], [0.77, 2.19, 41.31], [4.61, 4.72, 41.31], [0.77, 4.13, 41.34], [4.61, 6.67, 41.34], [3.63, 2.18, 39.76], [1.74, 4.72, 39.76], [3.62, 4.12, 39.76], [1.75, 6.66, 39.76], [0.77, 2.18, 38.18], [4.6, 4.72, 38.18], [0.76, 4.12, 38.18], [4.62, 6.66, 38.18], [3.63, 2.18, 36.6], [1.74, 4.72, 36.59], [3.62, 4.12, 36.59], [1.75, 6.66, 36.6], [0.77, 2.18, 35.01], [4.6, 4.72, 35.01], [0.76, 4.12, 35.01], [4.62, 6.66, 35.01], [3.63, 2.18, 33.43], [1.74, 4.72, 33.43], [3.62, 4.12, 33.43], [1.75, 6.66, 33.43], [0.77, 2.17, 31.84], [4.59, 4.71, 31.83], [0.74, 4.11, 31.88], [4.61, 6.65, 31.86], [3.64, 2.19, 30.22], [1.72, 4.71, 30.32], [3.61, 4.13, 30.23], [1.74, 6.65, 30.37], [0.79, 2.13, 28.62], [4.6, 4.7, 28.62], [0.71, 4.06, 28.78], [4.6, 6.65, 28.68], [3.57, 2.19, 27.01], [1.82, 4.68, 27.39], [3.64, 4.12, 26.99], [1.71, 6.58, 27.42], [0.57, 7.37, 44.25], [4.8, 9.91, 44.25], [0.77, 9.18, 44.48], [4.61, 1.56, 44.48], [3.61, 7.26, 42.96], [1.76, 9.79, 42.96], [3.62, 9.19, 42.92], [1.76, 1.58, 42.92], [0.77, 7.26, 41.31], [4.61, 9.8, 41.31], [0.77, 9.21, 41.34], [4.61, 1.59, 41.34], [3.63, 7.25, 39.76], [1.74, 9.79, 39.76], [3.62, 9.2, 39.76], [1.75, 1.59, 39.76], [0.77, 7.25, 38.18], [4.6, 9.79, 38.18], [0.76, 9.2, 38.18], [4.62, 1.59, 38.18], [3.63, 7.25, 36.6], [1.74, 9.79, 36.59], [3.62, 9.2, 36.59], [1.75, 1.59, 36.6], [0.77, 7.25, 35.01], [4.6, 9.79, 35.01], [0.76, 9.2, 35.01], [4.62, 1.59, 35.01], [3.63, 7.25, 33.43], [1.74, 9.79, 33.43], [3.62, 9.2, 33.43], [1.75, 1.59, 33.43], [0.76, 7.26, 31.9], [4.61, 9.8, 31.85], [0.76, 9.2, 31.85], [4.61, 1.59, 31.83], [3.61, 7.24, 30.29], [1.77, 9.81, 30.29], [3.65, 9.19, 30.26], [1.76, 1.59, 30.27], [0.72, 7.29, 28.83], [4.67, 9.83, 28.71], [0.82, 9.22, 28.7], [4.62, 1.6, 28.61], [3.42, 7.33, 27.27], [1.92, 9.86, 27.17], [3.78, 9.21, 27.1], [1.76, 1.58, 27.07]], "largest_force_eV_per_A": 0.048}, "notes_on_the_results": {"warnings": ["LaInO₃'s bare levels, and so the dipole, are those of its partly filled plane, and may be far from a real surface's. So may the line-up, where the crystals hardly bond.", "The joined cell has rearranged, moving an atom of O in LaInO₃ by 1.3 Å, and another search could end elsewhere.", "The crystals have begun to react or mix, and the values include that. These atoms have lost at least half of their shortest bonds to their own crystal, and are bonded to the other: 1 O of LaInO₃ (from In to Ga)."]}, "run_times": ["structure search with the learned potential PET-MAD and D3 (176 atoms): 419 s on 16 vCPUs (AMD EPYC).", "r²SCAN+rVV10 potentials and edges of a bulk crystal in our DFT code, 2 runs (4 to 20 atoms): 6 to 13 s each on 16 vCPUs (AMD EPYC, Intel Xeon).", "HSE06 band edges of a bulk crystal in our DFT code (20 atoms): 16 s on 60 vCPUs (AMD EPYC).", "HSE06 band edges of a bulk crystal in our DFT code (4 atoms): 9 s on 16 vCPUs (Intel Xeon).", "r²SCAN+rVV10 relaxation of a slab in our DFT code, 5 runs (80 to 176 atoms): 60 to 751 s each on 16 vCPUs (AMD EPYC, Intel Xeon).", "r²SCAN+rVV10 single point of a slab in our DFT code, 5 runs (80 to 176 atoms): 31 to 199 s each on 16 vCPUs (AMD EPYC)."]}